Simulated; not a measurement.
{"series": "Adsorption of single atoms on α-cristobalite SiO₂(101) with 4.9 OCH₃ per nm²", "what_changes": "the element", "about": "These values are gathered from the members' own records, and the series may have further members that aren't given here. A pair of members is compared in the methods that have both. The methods disagree on it if two put it in opposite orders, each by more than any stated margin, and it's otherwise too close to tell if one is within that margin. Signs are counted likewise. A percentage is null where the mean size is within the margin. Agreement between methods doesn't show that they're right.", "quantities": [{"quantity": "adsorption energy, in eV", "methods_and_checks": ["Plane-wave PAW DFT, with one adsorbate in a periodic slab's cell. A learned potential proposed the poses, r²SCAN+rVV10 relaxed the best, and the other functionals took its lowest structure, which they relaxed again on metals and left as it was elsewhere, so another form may be lower in them. Each value is for the lowest structure found in which the adsorbate stays whole, counted from the clean slab and the free adsorbate, and is negative for binding. A member that reacted in every start, or in effect in its lowest structure, is missing. Reactions weren't searched for and no barrier was calculated, so a member with no remark on a lower product may be only metastable too. Members can also differ in their cell, as each one's coverage shows, and unlike surfaces in their slab's thickness and in how fully they're ended."], "members": [{"member": "H", "note": "0.6 per nm²; no bond to the surface; the search also met a lower product of a reaction, at -1.78 eV in r²SCAN+rVV10; its class is unchecked against measurements", "r²SCAN+rVV10": -0.09, "rev-vdW-DF2": -0.08, "RPBE-D3": -0.05, "HSE06-D3": -0.02, "ωB97M-V": 0.06}, {"member": "N", "note": "0.6 per nm²; no bond to the surface; the search also met a lower product of a reaction, at -3.38 eV in r²SCAN+rVV10; its class is unchecked against measurements", "r²SCAN+rVV10": -0.09, "rev-vdW-DF2": -0.09, "RPBE-D3": -0.08, "HSE06-D3": -0.06, "ωB97M-V": -0.08}, {"member": "F", "note": "0.6 per nm²; F bonded to the surface's Si at 1.66 Å; the search also met a lower product of a reaction, at -2.22 eV in r²SCAN+rVV10; its class is unchecked against measurements; its own record has a doubt", "r²SCAN+rVV10": -1.44, "rev-vdW-DF2": -1.65, "RPBE-D3": -1.31, "HSE06-D3": -1.0, "ωB97M-V": -0.93}, {"member": "Cl", "note": "0.6 per nm²; Cl bonded to the surface's H at 1.56 Å, hydrogen-bonded; the search also met a lower product of a reaction, at -0.95 eV in r²SCAN+rVV10; its class is unchecked against measurements", "r²SCAN+rVV10": -0.7, "rev-vdW-DF2": -0.73, "RPBE-D3": -0.66, "HSE06-D3": -0.56, "ωB97M-V": -0.23}], "agreement": {"margin": 0.05, "all methods": {"on_each_member's_sign": {"agree": 3, "disagree": 1}, "on_each_pair's_order": {"agree": 5, "disagree": 0, "too_close_to_tell": 1}}, "rev-vdW-DF2 against r²SCAN+rVV10": {"on_each_member's_sign": {"agree": 4, "disagree": 0}, "on_each_pair's_order": {"agree": 5, "disagree": 0, "too_close_to_tell": 1}, "mean_difference": -0.0575, "mean_absolute_difference_as_percent_of_the_mean_size": 10.8, "mean_absolute_difference_in_changes_between_members_as_percent_of_their_mean_size": 14.8}, "RPBE-D3 against r²SCAN+rVV10": {"on_each_member's_sign": {"agree": 3, "disagree": 0, "too_close_to_tell": 1}, "on_each_pair's_order": {"agree": 5, "disagree": 0, "too_close_to_tell": 1}, "mean_difference": 0.055, "mean_absolute_difference_as_percent_of_the_mean_size": 9.5, "mean_absolute_difference_in_changes_between_members_as_percent_of_their_mean_size": 7.7}, "HSE06-D3 against r²SCAN+rVV10": {"on_each_member's_sign": {"agree": 3, "disagree": 0, "too_close_to_tell": 1}, "on_each_pair's_order": {"agree": 5, "disagree": 0, "too_close_to_tell": 1}, "mean_difference": 0.17, "mean_absolute_difference_as_percent_of_the_mean_size": 29.3, "mean_absolute_difference_in_changes_between_members_as_percent_of_their_mean_size": 27.9}, "ωB97M-V against r²SCAN+rVV10": {"on_each_member's_sign": {"agree": 3, "disagree": 1}, "on_each_pair's_order": {"agree": 5, "disagree": 0, "too_close_to_tell": 1}, "mean_difference": 0.285, "mean_absolute_difference_as_percent_of_the_mean_size": 49.1, "mean_absolute_difference_in_changes_between_members_as_percent_of_their_mean_size": 39.1}}}]}